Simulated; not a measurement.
{"formula": "Mg2Pt2In", "space_group": "C2/c", "property": "plasma frequency and Fermi velocity", "method": {"name": "r²SCAN", "program": "The DFT code and BoltzTraP2 26.3.1", "known_error": "In our tests on 28 metals, its plasma frequencies missed the measured ones by 13% in the median and were mostly too high, most of all in the magnets Fe and FeSn, at 1.7 and 2.6 times the measured."}, "notes": ["BoltzTraP2 interpolated the bands from 6582 irreducible k-points. The sums over the Fermi surface are at 300 K, without spin–orbit coupling. The plasma frequency is Drude's, unscreened. All electrons are taken to have one mean free path λ, which isn't calculated. Correlations that make electrons heavier are left out."], "values": {"plasma_frequency_eV": 4.21, "rms_fermi_velocity_1e5_m_per_s": 6.86, "resistivity_times_mean_free_path_1e-16_ohm_m2": 20.9, "lowest_plasma_frequency_eV": 3.47, "highest_plasma_frequency_eV": 5.04, "resistivity_times_mean_free_path_along_best_axis_1e-16_ohm_m2": 15.7, "resistivity_times_mean_free_path_along_worst_axis_1e-16_ohm_m2": 26.9}, "structure": {"cell": {"a": 9.983, "b": 5.012, "c": 7.807, "beta": 108.44}, "sites": [["Mg", "8f", 0.1609, 0.1707, 0.1587], ["Pt", "8f", 0.1295, 0.3439, 0.5035], ["In", "4e", 0, 0.7115, 0.25]], "relaxed_in": "r²SCAN", "starting_structure": "a guess, made by putting other elements into a known structure and scaling its cell"}, "ground_state": {"method": "r²SCAN", "program": "dft", "energy_above_hull_meV_per_atom": 86, "magnetic_order": "none"}, "notes_on_the_results": {"notes": ["The plasma frequency is 5.04 eV at 4° from the normal to the ab plane, 3.98 along b and 3.47 at 4° from a, with a root mean square of 4.21. On their own k-mesh, these sums have 0.27 states per eV and atom at the Fermi level.", "The resistivity times λ is 15.7 × 10⁻¹⁶ Ω m² at 3° from the normal to the ab plane, 23.5 along b and 26.9 at 3° from a, with a harmonic mean of 20.9."]}, "run_times": {"this_property": ["r²SCAN single point with band energies, 14 runs (10 atoms, 240 k-points): from 7 s (bands at 115 k-points) to 79 s (bands at 1,316 k-points) on 16 vCPUs, summing to 6.4 min.", "BoltzTraP2, band interpolation and Boltzmann transport, 4 runs (10 atoms): from 6 s (4 bands, 115 irreducible k-points) to 23 s (5 bands, 2,341 irreducible k-points) on 4 vCPUs (AMD EPYC), summing to 43 s.", "BoltzTraP2, band interpolation and Boltzmann transport (10 atoms, 5 bands, 6,582 irreducible k-points): 1.9 min on 32 vCPUs (AMD EPYC).", "Together these used 2.8 vCPU-hours."]}}